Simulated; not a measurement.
{"formula": "CaGa2As2", "space_group": "P6_3/mmc", "property": "Seebeck coefficient against doping and temperature", "of": {"carriers": "electrons"}, "method": {"name": "Boltzmann equation at a constant relaxation time, on r²SCAN's bands with spin–orbit coupling", "program": "The DFT code and BoltzTraP2 26.3.1", "known_error": "In our tests on 18 doped crystals with gaps under 1 eV in r²SCAN, it missed 76 measured coefficients by 24 μV/K in the median, and nine in ten by under 100. Our checks add no k-points between the lines that a note describes, so a value can occasionally be off by several times what they show, above all where many bands cross near an edge, as in a supercell."}, "notes": ["The undoped values hang on the gap, and the coefficient above all on the assumption that electrons and holes have the same relaxation time. At 300 K they hold only for a perfect crystal, since a real one's defects can outnumber so few carriers.", "Each mass is that of one parabolic band with as many electrons and the same conductivity or Seebeck coefficient. Those are of the electrons alone, and count the undoped crystal's own among them.", "The values without an axis are for grains of all orientations side by side.", "While one sign of carrier conducts, the coefficient depends on how the relaxation time changes with energy, and not on its length. The second set of values has scattering in proportion to the density of states, which in doped crystals missed measurements by more, nearly always falling short, and sometimes had the wrong sign.", "Doping only moves the Fermi level in the static crystal's bands, which is crude at 10²¹ per cm³. Phonon drag and polarons are left out, and whether the crystal can be so doped or so heated isn't calculated."], "caution": "Some of these results are doubtful; see the notes after them.", "values": {"net_doping_per_cm3": [1e+18, 1e+19, 1e+20, 1e+21], "seebeck_coefficient_microvolt_per_K": {"300 K": [-404, -216, -77, -49], "600 K": [-102, -307, -169, -88], "900 K": [-22, -206, -241, -121]}, "seebeck_coefficient_with_scattering_by_density_of_states_microvolt_per_K": {"300 K": [-346, -168, -28, -32], "600 K": [165, -172, -72, -32], "900 K": [149, 81, -103, -37]}, "seebeck_coefficient_by_axis_microvolt_per_K": {"a": {"300 K": [-406, -217, -80, -55], "600 K": [-272, -329, -185, -96], "900 K": [-186, -319, -263, -129]}, "c": {"300 K": [-401, -215, -71, -22], "600 K": [51, -270, -136, -54], "900 K": [115, -48, -187, null]}}, "conductivity_over_relaxation_time_1e18_per_ohm_m_s": {"300 K": [0.11, 1.1, 9.6, 70], "600 K": [0.31, 1.0, 8.8, 68], "900 K": [1.3, 1.5, 8.1, 65]}, "conductivity_over_relaxation_time_by_axis_1e18_per_ohm_m_s": {"a": {"300 K": [0.11, 1.0, 9.0, 87], "600 K": [0.22, 0.96, 8.8, 84], "900 K": [0.86, 1.3, 8.6, 80]}, "c": {"300 K": [0.13, 1.3, 11, 38], "600 K": [0.49, 1.1, 9.0, 37], "900 K": [2.1, 1.8, 7.1, 35]}}, "undoped_seebeck_coefficient_microvolt_per_K": {"300 K": null, "600 K": 38, "900 K": 2}, "undoped_seebeck_coefficient_with_scattering_by_density_of_states_microvolt_per_K": {"300 K": 391, "600 K": 208, "900 K": 152}, "undoped_seebeck_coefficient_by_axis_microvolt_per_K": {"a": {"300 K": -169, "600 K": -148, "900 K": -161}, "c": {"300 K": null, "600 K": 162, "900 K": 130}}, "undoped_conductivity_over_relaxation_time_1e18_per_ohm_m_s": {"300 K": 0.01, "600 K": 0.31, "900 K": 1.3}, "undoped_conductivity_over_relaxation_time_by_axis_1e18_per_ohm_m_s": {"a": {"300 K": 0.0057, "600 K": 0.19, "900 K": 0.84}, "c": {"300 K": null, "600 K": 0.56, "900 K": 2.1}}, "undoped_carriers_of_each_sign_per_cm3": {"300 K": 3.1e+16, "600 K": 1.2e+18, "900 K": 5.6e+18}, "fermi_level_above_the_conduction_band_bottom_eV": {"300 K": [-0.06, 0.01, 0.13, 0.36], "600 K": [-0.15, -0.05, 0.1, 0.35], "900 K": [-0.19, -0.13, 0.05, 0.32]}, "conductivity_mass_in_electron_masses": {"300 K": [0.25, 0.25, 0.29, 0.4], "600 K": [0.28, 0.29, 0.32, 0.41], "900 K": [0.33, 0.33, 0.35, 0.43]}, "seebeck_mass_in_electron_masses": {"300 K": [0.51, 0.51, 0.57, 1.6], "600 K": [0.62, 0.63, 0.78, 1.6], "900 K": [0.87, 0.88, 1.0, 1.5]}, "highest_power_factor_over_relaxation_time_1e10_W_per_m_K2_s": {"300 K": 19, "600 K": 54, "900 K": 95}, "doping_at_that_power_factor_per_cm3": {"300 K": 7e+20, "600 K": 8e+20, "900 K": 1e+21}, "seebeck_coefficient_at_that_power_factor_microvolt_per_K": {"300 K": -63, "600 K": -99, "900 K": -121}, "with_a_coefficient_of_at_least_100_microvolt_per_K": {"highest_power_factor_over_relaxation_time_1e10_W_per_m_K2_s": {"300 K": 6.1, "600 K": 54}, "doping_at_that_power_factor_per_cm3": {"300 K": 3e+19, "600 K": 8e+20}, "seebeck_coefficient_at_that_power_factor_microvolt_per_K": {"300 K": -134, "600 K": -101}}, "gap_of_these_bands_eV": 0.25}, "structure": {"cell": {"a": 3.975, "c": 16.729}, "sites": [["Ca", "2a", 0, 0, 0], ["Ga", "4f", "1/3", "2/3", 0.1769], ["As", "4f", "1/3", "2/3", 0.6153]], "relaxed_in": "r²SCAN", "starting_structure": "a guess, made by putting other elements into another crystal's structure, and relaxing or resizing it with learned potentials"}, "ground_state": {"method": "r²SCAN", "program": "dft", "energy_above_hull_meV_per_atom": 0, "magnetic_order": "none"}, "notes_on_the_results": {"notes": ["The undoped crystal's own electrons and holes change the coefficient by 10 μV/K or more up to 10¹⁹ per cm³ at 600 K and up to 10¹⁹ at 900 K, and the second set's often at heavier doping and lower temperature too. Those values hang on the gap, and on giving electrons and holes the same relaxation time. r²SCAN usually makes a gap too narrow. HSE06 gives these bands a gap of 0.47 eV.", "The bands have a gap of 0.25 eV, against a gap of 0.27 eV without spin–orbit coupling.", "The sums count the calculated bands' states within 1.2 eV of the band edges, with BoltzTraP2's limit on the Fermi function's argument (fd._FD_XMAX) set to 60. For the second set, our script finds the mean squared velocity at each energy in bins of 0.005 meV, on up to eight randomly shifted k-meshes.", "BoltzTraP2 interpolated the bands from 247 k-points that symmetry leaves distinct, and misses further points near the edges by about 1 meV. The crystal's lattice planes lie up to 16.7 Å apart, so each k-point near a band edge was put on a line of 12 across the zone, at right angles to those planes. As a check, the sums were repeated with lines of half as many, and with a Fourier series that is smoother from one line to the next, and on a coarser mesh of the interpolated bands, each time with other random shifts. That changes the given tables of Seebeck coefficients and conductivities by 5% or less, with a coefficient's size taken as at least 86 μV/K and at most 500. Any that it changes by over 5%, or doesn't give, is null, as is an axis's coefficient wherever its conductivity is. So is any mass or power factor that rests on one, or itself changes by over 10%, or whose best doping isn't settled.", "The highest power factor is sought among the dopings of 10¹⁷ to 10²¹ per cm³ that give the coefficient the carriers' own sign, and leave the Fermi level within 0.5 eV of the gap. At 900 K it is still rising at one of those limits. At 300 and 600 K its coefficient is under 100 μV/K in size, so the carriers' own conduction of heat would leave a poor thermoelectric.", "The remaining notes are on the crystal's structure and ground state.", "In r²SCAN, a gap as narrow as this crystal's is often half the real one, or less."]}, "run_times": {"this_property": ["r²SCAN+SOC single point with band energies, 4 runs (10 atoms, 128 k-points): from 10 s (bands at 10 k-points) to 31 s (bands at 70 k-points) on 16 vCPUs, summing to 63 s.", "r²SCAN+SOC single point with band energies (10 atoms, 128 k-points, bands at 166 k-points): 98 s on 16 vCPUs (Intel Xeon).", "BoltzTraP2, band interpolation and Boltzmann transport, 4 runs (10 atoms, 8 bands): from 25 s to 63 s (both of those: 247 irreducible k-points) on 4 vCPUs (AMD EPYC), summing to 2.8 min.", "Together these used 54 vCPU-minutes."]}}